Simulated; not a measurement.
{"material": "Fm-3m Th(111) on Fm-3m CaF₂(111)", "family": "metals on semiconductors and insulators", "design": {"substrate": "CaF2", "film": "Th", "fit": 1}, "method": "One abrupt interface between two stoichiometric slabs in vacuum, at 0 K, with the film strained to the substrate. Indices are on the axes of each space group's standard setting. Each crystal was relaxed beforehand in r²SCAN+rVV10 in VASP. The learned potential PET-MAD ranked its faces and endings, and with D3 chose the arrangement, and but for magnetic metals and some other magnets set the film's thinning and inner displacements and each slab's far face, which DFT holds as they are. r²SCAN+rVV10 in our DFT code (PAW, 480 eV, dipole correction) relaxed up to 6 Å on each side of the interface, and the same atoms of each slab alone, for up to three pairs of endings. The values are those of the pair with the highest work of separation less the cost of its two cuts, which is the potential's. That pair's bare film is then compared, by its shape, with a table, made once beforehand, of the substrates that this library's calculations relaxed for the same cut of its face. Here the most like of them lies clearly above the lowest in a cell that tiles this one, of those with no more paired anions. So the film is also started from that lowest slab, strained to fit, and relaxed and run in the same way as the search's. It ends 0.07 J/m² lower, so the work of separation, the film's bare levels and the dipole are that film's. Band edges are those of the unstrained bulk crystals in HSE06, plus any spin–orbit shift, lined up by the atoms' potentials in each slab's middle, and followed to the interface along any field there.", "check_against_measurements": {"summary": "The barriers were compared with published measurements on 249 pairs, whatever face was measured and with a pair's two barriers related by its measured gap, and were 0.45 eV off for electrons and 0.53 for holes (root mean square), with the largest misses on wide gaps. Their differences between two substrates under one metal beat predicting none, though for electrons only narrowly without the gaps of over 5 eV, but those between two metals on one substrate didn't: they were 0.44 eV off against 0.38, though 70% of those measured at 0.2 eV or more had the right sign. The works were compared with those of 62 pairs, mostly from liquid drops on ceramics or glass and then raised by 28% (the median by which the solid metals' calculated surface energies exceed their liquids' measured surface tensions), and were 0.76 J/m² too high on average, most of all on nitrides, SiC and diamond, and their differences were worse than predicting none (1.04 against 0.54 J/m²). The dipole is unchecked. Where two metals' barriers were calculated to differ by 0.65 eV or more, the measured difference was typically a third of that, so a ranking of metals is the calculation's, and may not hold in real contacts. The 25 electron barriers that were calculated at 0.6 eV or less, with 1.5 eV or more for holes, were 0.5 eV too low on average. About a fifth of the library was added after this comparison: most of its magnets, ordered alloys and semimetals, every crystal of over 24 atoms, and those with Pr, Nd or a noble gas. Eleven electron barriers with those metals, seven of them Cr's, were then 0.77 eV off, or 0.43 without Cr on BN, which was 2.2 eV too low. Three more were stopped unfinished.", "properties": {"electron barrier": {"bar": "missed, with an error in a change of substrate of 0.63 eV, against a bar of 0.40 and 1.31 for predicting no change", "least_change_taken_as_resolved": "0.65 eV"}, "hole barrier": {"bar": "missed, with an error in a change of substrate of 0.80 eV, against a bar of 0.40 and 1.71 for predicting no change", "least_change_taken_as_resolved": "0.8 eV"}}, "failed": {"a barrier's change between two metals on one substrate": "an error of 0.44 eV, against a bar of 0.40 and 0.38 for predicting no change", "work of separation": "an error in a change of 1.04 J/m², against a bar of 0.45 and 0.54 for predicting no change"}}, "known_limit": "Against measurements of liquid metals on crystals with a gap, this method's works of separation did worse than predicting no change. They are those of ideal, clean faces, and can be many times the measured ones, above all on diamond, SiC and nitrides. Our DFT code often warns that a k-mesh, which is shifted off Γ, lacks the crystal's symmetry. For 107 bulk crystals with that warning, the HSE06 gaps were within 0.1 eV of VASP's. Its effect on the slabs is untested.", "warnings": ["Nothing tests how far the two crystals would react in time, or whether this interface could be grown. Other faces, endings or oxygen contents can give very different values."], "caution": "Some of these results are doubtful; see the notes after them.", "substrate": {"formula": "CaF2", "space_group": "Fm-3m", "lattice_lengths_A": [5.427, 5.427, 5.427], "face": "(111)", "cells_in_the_ending": 1, "outer_planes_before_relaxing": "F, Ca at 0.8 Å, F at 1.6 Å", "on_the_relaxed_bare_face": "each element's outermost atom lies at a depth of 0.0 Å for F and 0.8 Å for Ca", "hse06_gap_eV": 9.49, "r2scan_rvv10_gap_without_spin_orbit_coupling_eV": 7.94, "spin_orbit_coupling_included": false, "bare_ionisation_energy_eV": 9.65, "bare_electron_affinity_eV": 0.16}, "film": {"formula": "Th", "space_group": "Fm-3m", "lattice_lengths_A": [5.022, 5.022, 5.022], "face": "(111)", "cells_in_the_ending": 1, "outer_planes_before_relaxing": "Th, Th at 2.9 Å", "note": "The lattice lengths are the unstrained crystal's, and the bare levels the strained film's.", "bare_work_function_eV": 3.67}, "fit": "9 cells of Th(111) on 7 of CaF₂(111), with [01-1] along [2-31], in 89.3 Å² and 162 atoms; the film is strained by −4.7% and −4.7% in the plane", "values": {"electron_barrier_eV": 2.48, "hole_barrier_eV": 7.01, "work_of_separation_J_per_m2": null, "shortest_distance_across_A": 2.53, "interface_dipole_eV": null}, "standard_errors": {}, "definitions": {"electron_barrier_eV": "The substrate's conduction edge less the Fermi level.", "hole_barrier_eV": "The Fermi level less the substrate's valence edge.", "work_of_separation_J_per_m2": "The energy to part the interface into two relaxed slabs, with the film still strained.", "shortest_distance_across_A": "The shortest distance between an atom of the substrate and one of the film.", "interface_dipole_eV": "How far joining raises the film's levels against the substrate's, from where a common vacuum level puts them."}, "search": ["CaF₂ ends, before relaxing and in one cell of its face, in F, Ca at 0.8 Å, F at 1.6 Å"], "other_endings": [], "bonding": "shortest distance across 2.53 Å (Th–F, the film's atom first); contacts within 1.17 times their covalent radii and 0.7 Å of both atoms' shortest: Th–F 4.5 per nm² at 2.53–2.62 Å, Th–Ca 4.5 per nm² at 3.95–4.29 Å", "structure": {"cell_A": [[-1.919, 9.97, 0.0], [-7.675, -6.647, 0.0], [0.0, 0.0, 43.2]], "symbols": "F Ca F F Ca F F Ca F F Ca F F Ca F F Ca F F Ca F F Ca F F Ca F F Ca F F Ca F F Ca F F Ca F F Ca F F Ca F F Ca F F Ca F F Ca F F Ca F F Ca F F Ca F F Ca F F Ca F F Ca F F Ca F F Ca F F Ca F F Ca F F Ca F F Ca F F Ca F F Ca F F Ca F F Ca F F Ca F F Ca F F Ca F F Ca F F Ca F F Ca F F Ca F F Ca F Th Th Th Th Th Th Th Th Th Th Th Th Th Th Th Th Th Th Th Th Th Th Th Th Th Th Th Th Th Th Th Th Th Th Th Th", "substrate_atoms": 126, "positions_from_the_learned_potential_A": [[-5.75, -3.32, 7.2], [-3.84, -2.22, 8.01], [-5.75, -1.11, 8.8], [-3.84, -2.22, 10.34], [-5.76, -1.11, 11.13], [-5.76, -3.32, 11.91], [-5.76, -1.11, 13.49], [-5.76, -3.32, 14.27], [-3.84, -2.22, 15.05], [-5.76, -3.32, 16.62], [-3.84, -2.22, 17.4], [-5.76, -1.11, 18.19], [-3.85, -2.21, 19.8], [-5.77, -1.1, 20.51], [-5.74, -3.28, 21.45], [-5.79, -1.04, 23.06], [-5.78, -3.29, 23.77], [-3.86, -2.06, 24.56], [-7.67, 0.0, 7.2], [-5.75, 1.11, 8.01], [-7.67, 2.22, 8.8], [-5.76, 1.11, 10.34], [-7.68, 2.21, 11.13], [-7.67, -0.0, 11.91], [-7.67, 2.22, 13.49], [-7.67, -0.0, 14.27], [-5.76, 1.11, 15.05], [-7.67, -0.0, 16.62], [-5.76, 1.11, 17.4], [-7.67, 2.22, 18.19], [-5.76, 1.11, 19.81], [-7.67, 2.2, 20.5], [-7.69, -0.02, 21.41], [-7.62, 2.14, 23.0], [-7.73, -0.04, 23.74], [-5.47, 1.3, 24.67], [-3.83, 0.0, 7.2], [-1.92, 1.11, 8.01], [-3.83, 2.22, 8.8], [-1.92, 1.11, 10.34], [-3.84, 2.21, 11.13], [-3.84, -0.0, 11.91], [-3.84, 2.22, 13.49], [-3.84, -0.0, 14.27], [-1.92, 1.11, 15.05], [-3.84, -0.0, 16.62], [-1.92, 1.11, 17.4], [-3.84, 2.22, 18.19], [-1.91, 1.1, 19.82], [-3.83, 2.22, 20.47], [-3.86, -0.0, 21.36], [-3.8, 2.25, 22.88], [-3.8, 0.06, 23.6], [-1.82, 1.13, 24.49], [-5.75, 3.33, 7.2], [-3.84, 4.43, 8.01], [-5.75, 5.54, 8.8], [-3.84, 4.43, 10.34], [-5.76, 5.54, 11.13], [-5.76, 3.32, 11.91], [-5.76, 5.54, 13.49], [-5.76, 3.32, 14.27], [-3.84, 4.43, 15.05], [-5.76, 3.32, 16.62], [-3.84, 4.43, 17.4], [-5.76, 5.54, 18.19], [-3.84, 4.44, 19.81], [-5.77, 5.56, 20.49], [-5.77, 3.35, 21.38], [-5.79, 5.58, 23.06], [-5.72, 3.35, 23.62], [-3.83, 4.4, 24.61], [-9.59, 3.33, 7.2], [-7.67, 4.43, 8.01], [-7.67, -4.43, 8.8], [-7.67, 4.43, 10.34], [-7.68, -4.43, 11.13], [-1.92, 9.97, 11.91], [-7.67, -4.43, 13.49], [0.0, 0.0, 14.27], [-7.67, 4.43, 15.05], [0.0, 0.0, 16.62], [-7.67, 4.43, 17.4], [-7.67, -4.43, 18.19], [-7.67, 4.44, 19.81], [-7.65, -4.43, 20.49], [-9.56, 3.3, 21.37], [-7.62, -4.45, 22.95], [-9.57, 3.28, 23.61], [-7.67, 4.25, 24.57], [-1.91, 3.33, 7.2], [-7.67, -2.22, 8.01], [-1.91, 5.54, 8.8], [-7.67, -2.22, 10.34], [-1.92, 5.54, 11.13], [-1.92, 3.32, 11.91], [-1.92, 5.54, 13.49], [-1.92, 3.32, 14.27], [-7.67, -2.22, 15.05], [-1.92, 3.32, 16.62], [-7.67, -2.22, 17.4], [-1.92, 5.54, 18.19], [-7.66, -2.22, 19.8], [-1.92, 5.54, 20.49], [-1.89, 3.33, 21.34], [-1.96, 5.54, 22.95], [-1.9, 3.31, 23.58], [-7.79, -2.25, 24.57], [-3.83, 6.65, 7.2], [-1.92, 7.75, 8.01], [-1.91, -1.11, 8.8], [-1.92, 7.75, 10.34], [-1.92, -1.11, 11.13], [-3.84, 6.64, 11.91], [-1.92, -1.11, 13.49], [-3.84, 6.65, 14.27], [-1.92, 7.75, 15.05], [-3.84, 6.65, 16.62], [-1.92, 7.75, 17.4], [-1.92, -1.11, 18.19], [-1.92, 7.75, 19.81], [-1.93, -1.12, 20.48], [-3.87, 6.63, 21.39], [-1.92, -1.1, 22.91], [-3.88, 6.64, 23.67], [-2.01, 7.73, 24.5], [-8.02, 2.23, 36.0], [-2.24, 8.48, 33.17], [-1.94, -0.96, 30.13], [-2.35, 7.72, 27.04], [-1.62, 0.01, 36.0], [-3.52, -0.38, 33.17], [-5.03, 0.14, 30.26], [-3.77, -1.58, 27.07], [-4.82, 1.12, 36.0], [-6.72, 0.73, 33.17], [-8.32, 1.28, 30.26], [-6.98, -0.23, 27.69], [-6.74, -4.42, 36.0], [-0.96, 1.84, 33.17], [-2.58, 2.43, 30.09], [-1.48, 0.95, 27.04], [-2.26, 3.34, 36.0], [-4.16, 2.94, 33.17], [-5.79, 3.45, 30.14], [-4.65, 1.84, 27.07], [-5.46, 4.44, 36.0], [-7.36, 4.05, 33.17], [-7.11, -5.48, 30.3], [-7.69, 3.4, 27.05], [-7.38, -1.09, 36.0], [-1.6, 5.16, 33.17], [-3.2, 5.74, 30.17], [-1.78, 4.41, 27.19], [-2.9, 6.66, 36.0], [-4.8, 6.27, 33.17], [-4.47, -3.19, 30.27], [-4.9, 5.23, 27.22], [-4.18, -2.2, 36.0], [-6.08, -2.59, 33.17], [-7.71, -2.08, 30.44], [-6.49, -3.54, 27.7]], "relaxed_positions_A": [[-5.75, -3.32, 7.2], [-3.84, -2.22, 8.01], [-5.75, -1.11, 8.8], [-3.84, -2.22, 10.34], [-5.76, -1.11, 11.13], [-5.76, -3.32, 11.91], [-5.76, -1.11, 13.49], [-5.76, -3.32, 14.27], [-3.84, -2.22, 15.05], [-5.76, -3.32, 16.62], [-3.84, -2.22, 17.4], [-5.76, -1.11, 18.19], [-3.84, -2.22, 19.74], [-5.75, -1.1, 20.52], [-5.77, -3.3, 21.32], [-5.69, -1.08, 22.85], [-5.78, -3.23, 23.71], [-3.84, -2.05, 24.56], [-7.67, 0.0, 7.2], [-5.75, 1.11, 8.01], [-7.67, 2.22, 8.8], [-5.76, 1.11, 10.34], [-7.68, 2.21, 11.13], [-7.67, -0.0, 11.91], [-7.67, 2.22, 13.49], [-7.67, 0.0, 14.27], [-5.76, 1.11, 15.05], [-7.67, 0.0, 16.62], [-5.76, 1.11, 17.4], [-7.67, 2.22, 18.19], [-5.75, 1.12, 19.74], [-7.68, 2.2, 20.51], [-7.66, -0.02, 21.29], [-7.73, 2.16, 22.81], [-7.67, 0.01, 23.64], [-5.73, 1.14, 24.34], [-3.83, 0.0, 7.2], [-1.92, 1.11, 8.01], [-3.83, 2.22, 8.8], [-1.92, 1.11, 10.34], [-3.84, 2.21, 11.13], [-3.84, -0.0, 11.91], [-3.84, 2.22, 13.49], [-3.84, 0.0, 14.27], [-1.92, 1.11, 15.05], [-3.84, 0.0, 16.62], [-1.92, 1.11, 17.4], [-3.84, 2.22, 18.19], [-1.91, 1.12, 19.74], [-3.82, 2.22, 20.52], [-3.83, 0.01, 21.28], [-3.75, 2.19, 22.84], [-3.82, 0.06, 23.62], [-1.8, 1.09, 24.52], [-5.75, 3.33, 7.2], [-3.84, 4.43, 8.01], [-5.75, 5.54, 8.8], [-3.84, 4.43, 10.34], [-5.76, 5.54, 11.13], [-5.76, 3.32, 11.91], [-5.76, 5.54, 13.49], [-5.76, 3.32, 14.27], [-3.84, 4.43, 15.05], [-5.76, 3.32, 16.62], [-3.84, 4.43, 17.4], [-5.76, 5.54, 18.19], [-3.84, 4.43, 19.76], [-5.78, 5.54, 20.54], [-5.75, 3.33, 21.33], [-5.89, 5.56, 22.94], [-5.72, 3.29, 23.64], [-3.85, 4.43, 24.22], [-9.59, 3.33, 7.2], [-7.67, 4.43, 8.01], [-7.67, -4.43, 8.8], [-7.67, 4.43, 10.34], [-7.68, -4.43, 11.13], [-1.92, 9.97, 11.91], [-7.67, -4.43, 13.49], [0.0, 0.0, 14.27], [-7.67, 4.43, 15.05], [0.0, 0.0, 16.62], [-7.67, 4.43, 17.4], [-7.67, -4.43, 18.19], [-7.67, 4.43, 19.75], [-7.66, -4.43, 20.55], [-9.61, 3.31, 21.28], [-7.56, -4.52, 22.92], [-9.6, 3.26, 23.62], [-7.67, 3.96, 24.69], [-1.91, 3.33, 7.2], [-7.67, -2.22, 8.01], [-1.91, 5.54, 8.8], [-7.67, -2.22, 10.34], [-1.92, 5.54, 11.13], [-1.92, 3.32, 11.91], [-1.92, 5.54, 13.49], [-1.92, 3.32, 14.27], [-7.67, -2.22, 15.05], [-1.92, 3.32, 16.62], [-7.67, -2.22, 17.4], [-1.92, 5.54, 18.19], [-7.68, -2.22, 19.74], [-1.92, 5.54, 20.54], [-1.87, 3.33, 21.34], [-1.94, 5.64, 22.84], [-1.9, 3.36, 23.67], [-7.69, -2.18, 24.21], [-3.83, 6.65, 7.2], [-1.92, 7.75, 8.01], [-1.91, -1.11, 8.8], [-1.92, 7.75, 10.34], [-1.92, -1.11, 11.13], [-3.84, 6.64, 11.91], [-1.92, -1.11, 13.49], [-3.84, 6.65, 14.27], [-1.92, 7.75, 15.05], [-3.84, 6.65, 16.62], [-1.92, 7.75, 17.4], [-1.92, -1.11, 18.19], [-1.93, 7.74, 19.75], [-1.93, -1.11, 20.52], [-3.9, 6.63, 21.32], [-1.94, -1.11, 22.85], [-3.91, 6.62, 23.65], [-2.05, 7.73, 24.56], [-8.36, 1.31, 36.23], [-2.59, 7.57, 33.41], [-2.04, -1.24, 30.28], [-2.44, 7.61, 27.11], [-1.96, -0.9, 36.23], [-3.86, -1.29, 33.41], [-5.24, -0.13, 30.37], [-3.83, -1.45, 27.11], [-5.16, 0.21, 36.23], [-7.06, -0.19, 33.41], [-8.44, 1.01, 30.35], [-7.04, -0.19, 27.54], [-7.08, -5.33, 36.23], [-1.31, 0.92, 33.41], [-2.69, 2.06, 30.4], [-1.44, 1.01, 27.1], [-2.6, 2.42, 36.23], [-4.5, 2.03, 33.41], [-5.9, 3.18, 30.35], [-4.52, 2.02, 27.43], [-5.8, 3.53, 36.23], [-7.7, 3.14, 33.41], [-7.19, -5.7, 30.35], [-7.68, 3.31, 27.13], [-7.72, -2.01, 36.23], [-1.95, 4.25, 33.41], [-3.32, 5.44, 30.46], [-1.93, 4.27, 27.62], [-3.24, 5.75, 36.23], [-5.14, 5.35, 33.41], [-4.58, -3.43, 30.49], [-5.08, 5.36, 27.58], [-4.52, -3.12, 36.23], [-6.42, -3.51, 33.41], [-7.8, -2.31, 30.53], [-6.45, -3.47, 27.65]], "largest_force_eV_per_A": 0.07}, "notes_on_the_results": {"warnings": ["The joined cell has rearranged, moving an atom of Th in Th by 2.2 Å, and another search could end elsewhere.", "The joined cell is the search's own, and wasn't started again from the lower bare film, so it may not be the lowest. A lower one would have a higher work, and could have another line-up and dipole.", "The comparison with measurements had each search's own bare slabs and joined cell, so it doesn't test a work that is found this way."], "why_null": "Values of work_of_separation_J_per_m2 and interface_dipole_eV that aren't known to be sound are left out."}, "run_times": ["structure search with the learned potential PET-MAD and D3 (162 atoms): 376 s on 16 vCPUs (AMD EPYC).", "r²SCAN+rVV10 potentials and edges of a bulk crystal in our DFT code (3 atoms): 9 s on 16 vCPUs (Intel Xeon).", "HSE06 band edges of a bulk crystal in our DFT code (3 atoms): 5 s on 16 vCPUs (Intel Xeon).", "r²SCAN+rVV10 relaxation of a slab in our DFT code, 3 runs (126 to 162 atoms): 114 to 1,398 s each on 16 vCPUs (AMD EPYC, Intel Xeon).", "r²SCAN+rVV10 single point of a slab in our DFT code (162 atoms): 205 s on 60 vCPUs (AMD EPYC).", "r²SCAN+rVV10 single point of a slab in our DFT code, 2 runs (36 to 126 atoms): 52 to 170 s each on 16 vCPUs (AMD EPYC).", "r²SCAN+rVV10 relaxation of a slab in our DFT code (36 atoms): 238 s on 16 vCPUs (AMD EPYC).", "r²SCAN+rVV10 relaxation of the film that starts from the table's slab in our DFT code (36 atoms): 320 s on 16 vCPUs (Intel Xeon).", "r²SCAN+rVV10 single point of the film that starts from the table's slab in our DFT code (36 atoms): 325 s on 16 vCPUs (Intel Xeon).", "HSE06 band edges of CaF₂, at listed points and over the zone, in our DFT code (3 atoms): 7 s on 16 vCPUs (AMD EPYC)."]}